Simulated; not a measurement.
{"formula": "Sr2ScAlO5", "space_group": "Ima2", "property": "lattice thermal conductivity", "of": {"temperature_K": 300}, "method": {"name": "the phonons' Boltzmann equation with three-phonon, four-phonon and isotope scattering, and wave-like tunnelling between branches, on forces from r²SCAN", "program": "The DFT code, phono3py 4.13 and FourPhonon 1.3, with our own scripts for the force constants", "known_error": "In our test of r²SCAN near 300 K on 44 crystals that are bonded in three dimensions, it lay typically 13% above single crystals' measured values and 50% above polycrystals', and one in ten was off by a factor of 2."}, "notes": ["The crystal is taken as perfectly ordered, and any mixing of its elements on one kind of site, as in a solid solution, would usually lower the conductivity, and greatly if their masses differ widely.", "The conductivity is a mean over directions, for the perfect lattice as it is at 0 K, whether or not that survives to this temperature.", "The force constants were fitted to the forces in 78 randomly displaced supercells, with Born charges found by perturbation theory with r²SCAN.", "The strongest bonds set the cubic forces' share, which says little of a loosely held atom.", "The carriers' medians are weighted by the heat that each mode carries, and that of the free path needn't be the product of the other two. These medians follow whichever modes still carry the heat, so more scattering can raise them.", "Branches are counted from the lowest at each wavevector.", "The phonons' mesh has 378 wavevectors, and a listed mode's share of the heat is that of all its equivalent wavevectors together. The modes nearest Γ also stand for the longer waves that the mesh misses, so their shares, and those of the lowest frequencies, depend on the mesh.", "Tunnelling between branches is in the conductivity, and is left out of the shares of the heat and of the medians.", "An element's sites are numbered in the order in which the structure lists them.", "Wavevectors q are in the reciprocal axes of the conventional cell. After ≡ comes the shortest equivalent one.", "The remaining notes are on the crystal's structure and ground state.", "The gap in r²SCAN is typically 20 to 30% too narrow, by our tests."], "structure": {"cell": {"a": 14.793, "b": 5.899, "c": 5.667}, "sites": [["Sr", "8c", 0.1147, 0.0177, 0], ["Sc", "4a", 0, 0, 0.4964], ["Al", "4b", 0.25, 0.5741, 0.0169], ["O", "4b", 0.25, 0.6981, 0.3066], ["O", "8c", 0.0132, 0.7478, 0.248], ["O", "8c", 0.1475, 0.0692, 0.4848]], "relaxed_in": "r²SCAN", "starting_structure": "a guess, made by putting other elements into another crystal's structure, and relaxing or resizing it with learned potentials"}, "values": {"conductivity_W_per_m_K": 2.8, "conductivity_by_axis_W_per_m_K": {"a": 2.3, "b": 2.6, "c": 3.6}, "isotopically_pure_conductivity_W_per_m_K": 2.8, "conductivity_in_100_nm_grains_W_per_m_K": 2.4, "conductivity_by_axis_within_one_100_nm_grain_W_per_m_K": {"a": 1.8, "b": 2.2, "c": 3.1}, "frequency_below_which_heat_is_carried_in_100_nm_grains_cm-1": {"50%": 106, "90%": 426}, "percent_of_heat_by_the_lowest_three_branches_in_100_nm_grains": 45, "lattice_thermal_diffusivity_mm2_per_s": 1.2, "isochoric_heat_capacity_MJ_per_m3_K": 2.36, "heat_carriers": {"median_free_path_nm": 8.5, "median_speed_km_per_s": 3.1, "median_lifetime_ps": 3.1, "percent_of_heat_capacity_that_carries_half_the_heat": 1.0}, "frequency_below_which_heat_is_carried_cm-1": {"50%": 69, "90%": 401}, "percent_of_heat_by_frequency_cm-1": {"0 to 100": 58, "100 to 200": 12, "200 to 300": 10, "300 to 400": 10, "400 to 500": 5, "500 to 600": 2, "over 600": 4}, "percent_of_heat_by_branch": {"1": 18, "2": 26, "3": 12, "4": 1, "5": 1, "6": 1, "7 to 54": 40}, "modes_that_carry_the_most_heat": [{"branch": 3, "at": "q = (0, 0, 1/9)", "equivalent_wavevectors": 2, "frequency_cm-1": 48, "speed_km_per_s": 6.8, "lifetime_ps": 12, "percent_of_heat": 3.4}, {"branch": 2, "at": "q = (1/3, 0, 0)", "equivalent_wavevectors": 2, "frequency_cm-1": 29, "speed_km_per_s": 3.7, "lifetime_ps": 31, "percent_of_heat": 3.2}, {"branch": 2, "at": "q = (0, 0, 1/9)", "equivalent_wavevectors": 2, "frequency_cm-1": 27, "speed_km_per_s": 4.0, "lifetime_ps": 33, "percent_of_heat": 3.2}, {"branch": 2, "at": "q = (1/3, 1/7, 0)", "equivalent_wavevectors": 4, "frequency_cm-1": 42, "speed_km_per_s": 3.4, "lifetime_ps": 18, "percent_of_heat": 2.8}, {"branch": 1, "at": "q = (0, 1/7, 0)", "equivalent_wavevectors": 2, "frequency_cm-1": 31, "speed_km_per_s": 3.7, "lifetime_ps": 22, "percent_of_heat": 2.5}, {"branch": 1, "at": "q = (1/3, 0, 1/9)", "equivalent_wavevectors": 4, "frequency_cm-1": 39, "speed_km_per_s": 3.8, "lifetime_ps": 14, "percent_of_heat": 2.5}, {"branch": 2, "at": "q = (0, 1/7, 0)", "equivalent_wavevectors": 2, "frequency_cm-1": 32, "speed_km_per_s": 3.7, "lifetime_ps": 21, "percent_of_heat": 2.4}, {"branch": 1, "at": "q = (0, 0, 1/9)", "equivalent_wavevectors": 2, "frequency_cm-1": 22, "speed_km_per_s": 3.3, "lifetime_ps": 35, "percent_of_heat": 2.3}], "heat_capacity_weighted_anharmonic_linewidth_percent_of_frequency": 3.3, "cubic_forces_at_classical_thermal_displacements_percent_of_harmonic": 15, "four_phonon_percent_of_heat_carrying_phonons_scattering": 14, "tunnelling_percent_of_conductivity": 22}, "ground_state": {"method": "r²SCAN", "program": "dft", "energy_above_hull_meV_per_atom": 0, "magnetic_order": "none"}, "notes_on_the_results": {"notes": ["The conductivity would be 14% higher without four-phonon scattering, and unchanged in the relaxation-time approximation.", "Our own correction for the longest sound waves, which phono3py's mesh samples poorly, gives 12% of the conductivity.", "The grains' walls are taken to scatter every phonon. The conductivity in grains includes 0.61 W/(m K) of tunnelling, which was calculated again with the walls' scattering added to the modes' widths. The values by axis within one grain include tunnelling.", "Tunnelling isn't calculated again for the mean values without four-phonon scattering and with one isotope of each element, but is held at 0.61 W/(m K).", "By the fitted force constants, the lowest optical mode at Γ is 73 cm⁻¹, moving the atoms mostly along c, with 78% of its kinetic energy on Sr and 22% on O (18% on O2); and the lowest mode of the waves that double the cell, at the zone-boundary point q = (0, 0, 1) ≡ (1, 0, 0), is 52 cm⁻¹, moving the atoms mostly along c, with 79% of its kinetic energy on Sr and 12% on Sc. A mode can be low because its atoms are heavy, so these shares needn't show which atom is held most loosely.", "A separate calculation of its harmonic spectrum, by frozen waves, found no imaginary mode at its own wavevectors."]}, "run_times": {"this_property": ["Drawing of randomly displaced supercells: 2 s on 4 vCPUs (Intel Xeon).", "r²SCAN single point, 20 runs: from 15 s (54 atoms, 3 k-points) to 27 s (72 atoms, 3 k-points) on 4 vCPUs (AMD EPYC), summing to 7.2 min.", "r²SCAN single point, 62 runs: from 9 s (72 atoms, 4 k-points) to 27 s (90 atoms, 6 k-points) on 16 vCPUs, summing to 15 min.", "r²SCAN DFPT permittivity and Born charges with their ground state (18 atoms, 32 k-points, further k-points of its own for the field's response): 20 s on 16 vCPUs (AMD EPYC).", "phono3py and FourPhonon, phonon Boltzmann transport with three-phonon scattering and randomly sampled four-phonon processes, after a fit of force constants to given forces (18 atoms, 378 three-phonon q-points): 3.9 min on 16 vCPUs (Intel Xeon).", "Together these used 5.7 vCPU-hours."]}}